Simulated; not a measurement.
{"material": "amorphous Ge₂₂Sb₁₅Te₆₃", "family": "chalcogenide glasses", "design": {"Ge": 22, "As": 0, "Sb": 15, "Si": 0, "Ga": 0, "chalcogens": {"Te": 100}}, "nominal_atomic_percent": {"Ge": 22, "Sb": 15, "Te": 63.0}, "method": "One small cell of this glass, which a learned potential quenched from the melt. r²SCAN-D3 in the DFT code relaxed the atoms without spin, in a cell whose volume the potential had set, and HSE06 was run on the result. A gap lies between a cell's highest filled and lowest empty levels at Γ. The gap without tail states leaves about four orbitals per hundred atoms out of each band. The formation energy is from the elements' crystals, with no correction. The quench is many orders of magnitude faster than any real melt's, and the glass has no hydrogen or pores, so a deposited film may be denser or lighter. This composition may crystallise or unmix when it is really melted. In tests r²SCAN-D3 lowered the potential's resting cells by 20 to 75 meV/atom, so the potential's structures are approximate.", "check_against_measurements": "None of these values has been checked against measurements.", "atoms_in_the_cell": {"Ge": 18, "Sb": 12, "Te": 51}, "shows_crystalline_order": false, "formation_energy_ev_per_atom": 0.03, "r2scan_gap_ev": 0.322, "r2scan_gap_without_tail_states_ev": 0.938, "hse06_gap_ev": 0.519, "hse06_gap_without_tail_states_ev": 1.241, "relaxation": {"converged": true, "steps": 17, "energy_change_ev": -3.263, "largest_force_left_ev_per_angstrom": 0.031}, "structure_from_the_learned_potential": {"cubic_cell_side_angstrom": 13.977, "positions_angstrom": {"Ge": [[10.836, 13.619, 0.931], [9.231, 8.59, 13.161], [8.399, 8.696, 9.259], [2.129, 9.461, 7.965], [12.0, 7.36, 0.408], [13.48, 1.133, 12.64], [9.195, 7.69, 3.285], [9.902, 2.934, 7.262], [1.037, 10.116, 4.699], [3.815, 8.985, 1.978], [0.941, 6.666, 3.175], [2.837, 2.78, 3.676], [1.038, 4.001, 0.344], [13.442, 4.038, 6.36], [6.099, 4.463, 2.853], [1.587, 7.059, 7.508], [9.508, 10.491, 6.674], [2.064, 11.909, 10.534]], "Sb": [[13.595, 0.917, 3.098], [2.046, 0.391, 7.216], [2.357, 8.23, 11.759], [4.84, 2.315, 9.445], [7.88, 13.521, 12.078], [3.305, 1.664, 11.867], [12.66, 9.272, 10.343], [6.412, 0.26, 1.928], [9.953, 4.245, 13.611], [6.356, 1.659, 5.778], [5.58, 8.278, 5.469], [10.224, 0.658, 5.848]], "Te": [[11.492, 13.463, 12.381], [10.916, 4.817, 5.79], [11.104, 2.0, 1.982], [13.17, 11.78, 5.494], [1.628, 10.414, 2.181], [12.931, 3.685, 12.584], [7.822, 6.48, 5.161], [0.072, 6.856, 9.716], [6.941, 10.081, 7.46], [12.507, 12.277, 2.529], [7.941, 13.7, 9.086], [12.952, 1.323, 6.277], [11.151, 9.822, 0.486], [4.256, 2.918, 1.504], [2.559, 4.4, 12.054], [7.981, 2.59, 3.6], [9.076, 2.858, 11.248], [4.442, 12.541, 0.63], [8.208, 10.202, 11.395], [0.841, 10.528, 12.515], [3.594, 6.733, 3.319], [0.619, 6.898, 0.419], [4.679, 13.717, 8.246], [0.107, 11.126, 8.571], [5.166, 5.653, 10.511], [6.022, 10.062, 3.1], [2.565, 0.254, 4.334], [11.053, 5.968, 2.431], [4.544, 3.909, 5.31], [7.138, 5.075, 0.056], [9.924, 10.091, 4.079], [4.581, 8.556, 13.506], [7.425, 3.652, 7.613], [6.712, 2.118, 13.055], [10.764, 6.646, 12.07], [7.495, 7.819, 1.157], [4.322, 6.48, 7.922], [1.192, 0.773, 0.618], [2.581, 3.111, 7.886], [7.879, 6.205, 9.8], [3.273, 10.695, 5.965], [8.492, 12.414, 1.086], [10.426, 12.812, 8.103], [11.268, 3.056, 9.475], [13.783, 7.831, 5.374], [10.774, 8.539, 8.056], [0.937, 0.785, 10.455], [5.075, 12.704, 11.966], [6.142, 12.839, 4.411], [0.462, 4.062, 3.682], [3.93, 9.767, 9.84]]}}, "structure_relaxed_by_dft": {"cubic_cell_side_angstrom": 13.977, "positions_angstrom": {"Ge": [[10.805, 13.134, 0.688], [9.544, 8.632, 12.873], [8.476, 8.951, 8.911], [2.433, 9.167, 8.085], [12.106, 7.123, 0.115], [13.496, 0.77, 12.681], [9.356, 7.642, 3.004], [9.884, 3.553, 7.236], [0.809, 10.072, 5.032], [3.58, 8.983, 2.354], [0.679, 6.952, 3.167], [2.817, 2.756, 3.86], [1.004, 3.897, 0.283], [13.383, 4.173, 6.228], [5.903, 4.737, 2.834], [1.553, 6.826, 7.661], [10.178, 10.885, 6.319], [2.635, 11.874, 10.572]], "Sb": [[13.441, 0.939, 2.919], [1.445, 0.264, 7.38], [2.615, 8.037, 11.732], [4.377, 2.442, 9.082], [7.822, 13.6, 12.106], [3.637, 1.692, 11.852], [12.993, 9.516, 10.65], [6.358, 0.559, 1.821], [10.322, 3.778, 13.4], [6.653, 1.982, 5.543], [5.82, 8.364, 5.515], [9.922, 1.14, 6.041]], "Te": [[11.527, 13.204, 12.056], [11.002, 5.227, 5.596], [10.801, 1.682, 1.463], [12.993, 11.837, 5.788], [1.183, 10.22, 2.43], [13.054, 3.393, 12.34], [7.827, 6.462, 4.767], [0.086, 6.967, 9.942], [7.162, 10.415, 7.147], [12.163, 12.328, 2.991], [7.395, 13.672, 8.955], [12.698, 1.473, 6.02], [11.616, 9.689, 0.089], [4.128, 2.769, 1.626], [2.669, 4.306, 12.153], [7.953, 2.961, 3.253], [9.207, 2.738, 11.026], [4.499, 12.455, 0.851], [8.104, 10.12, 11.276], [1.083, 10.289, 12.572], [3.307, 6.81, 3.757], [0.701, 6.677, 0.085], [4.018, 13.465, 8.341], [0.577, 10.978, 8.769], [5.877, 5.795, 11.178], [5.842, 10.082, 3.255], [2.086, 0.256, 4.38], [11.262, 5.915, 2.321], [4.479, 3.822, 5.559], [7.38, 5.194, 0.272], [9.858, 10.052, 3.649], [4.411, 8.245, 13.966], [7.387, 4.16, 7.712], [6.782, 2.152, 12.976], [10.754, 6.549, 11.817], [7.788, 7.913, 0.841], [4.159, 5.605, 9.029], [1.171, 0.321, 0.65], [1.82, 2.999, 8.059], [8.119, 6.302, 9.557], [3.17, 10.592, 6.021], [8.26, 12.333, 0.795], [10.118, 13.634, 8.412], [11.392, 3.631, 9.315], [13.683, 7.81, 5.837], [10.867, 8.785, 7.923], [1.185, 0.355, 10.738], [5.177, 12.379, 12.152], [5.967, 13.43, 4.57], [0.512, 4.131, 3.613], [4.361, 9.467, 9.806]]}}, "run_times": ["a learned potential's quench at 0.5 K/ps in LAMMPS, 4 melts to a run, 4 runs (400 atoms): 3,928 to 3,983 s each on 4 vCPUs (Intel Xeon).", "a learned potential's quench of 6 small cells in LAMMPS (81 atoms): 154 s on 4 vCPUs (Intel Xeon).", "r²SCAN-D3 relaxation, 6 runs (79 to 81 atoms): 239 to 449 s each on 16 vCPUs (AMD EPYC, Intel Xeon).", "r²SCAN-D3 single point, 6 runs (79 to 81 atoms): 7 to 27 s each on 16 vCPUs (AMD EPYC, Intel Xeon).", "HSE06 single point, 6 runs (79 to 81 atoms): 36 to 94 s each on 16 vCPUs (AMD EPYC, Intel Xeon)."]}